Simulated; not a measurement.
{"material": "Cmcm BaZnOS(010) on P4₂/nmc HgI₂(001)", "family": "junctions of semiconductors and insulators", "design": {"substrate": "HgI2", "film": "BaZnOS", "fit": 1}, "method": "One abrupt interface between two stoichiometric slabs in vacuum, at 0 K, with the film strained to the substrate. Indices are on the axes of each space group's standard setting. Each crystal was relaxed beforehand in r²SCAN+rVV10 in VASP. The learned potential PET-MAD ranked its faces and endings, and with D3 chose the arrangement, and but for magnetic metals and some other magnets set the film's thinning and inner displacements and each slab's far face, which DFT holds as they are. r²SCAN+rVV10 in our DFT code (PAW, 480 eV, dipole correction) relaxed up to 6 Å on each side of the interface, and the same atoms of each slab alone, for up to three pairs of endings. The values are those of the pair with the highest work of separation less the cost of its two cuts, which is the potential's less what the bare slabs gain in DFT. Band edges are those of the unstrained bulk crystals in HSE06, plus any spin–orbit shift from r²SCAN in VASP, lined up by the atoms' potentials in each slab's middle, and followed to the interface along any field there.", "check_against_measurements": {"summary": "The valence offsets were compared with published measurements on 103 pairs, whatever face was measured, and the conduction offsets on 40, many of them derived from measured gaps. They were 0.91 and 0.93 eV off (root mean square). Half of the valence offsets were within 0.38 eV, but 19 missed by over 1 eV, and the worst by 3.9 eV. Sorted afterwards, those with a face that is said to be made neutral by a partly filled plane, or with a warning of a field, did no better than predicting no change, and those with a gap of over 6 eV were about 1.2 eV off. The work and the dipole are unchecked. About a fifth of the library was added after this comparison: most of its magnets, ordered alloys and semimetals, every crystal of over 24 atoms, and those with Pr, Nd or a noble gas.", "properties": {"valence offset": {"bar": "missed, with a mean error in a change of 0.92 eV, against a bar of 0.35 and 1.76 for predicting no change", "least_change_taken_as_resolved": "0.95 eV"}, "conduction offset": {"bar": "missed, with a mean error in a change of 0.70 eV, against a bar of 0.35 and 1.42 for predicting no change", "least_change_taken_as_resolved": "0.95 eV"}}}, "known_limit": "Our DFT code often warns that a k-mesh, which is shifted off Γ, lacks the crystal's symmetry. For 107 bulk crystals with that warning, the HSE06 gaps were within 0.1 eV of VASP's. Its effect on the slabs is untested.", "warnings": ["Nothing tests how far the two crystals would react in time, or whether this interface could be grown. Other faces, endings or oxygen contents can give very different values."], "substrate": {"formula": "HgI2", "space_group": "P4_2/nmc", "lattice_lengths_A": [4.403, 4.403, 12.571], "face": "(001)", "cells_in_the_ending": 1, "outer_planes_before_relaxing": "I, Hg at 1.8 Å", "on_the_relaxed_bare_face": "each element's outermost atom lies at a depth of 0.0 Å for I and 1.8 Å for Hg", "hse06_gap_eV": 1.77, "r2scan_rvv10_gap_without_spin_orbit_coupling_eV": 1.47, "spin_orbit_coupling_included": true, "bare_ionisation_energy_eV": 6.25, "bare_electron_affinity_eV": 4.48}, "film": {"formula": "BaZnOS", "space_group": "Cmcm", "lattice_lengths_A": [3.932, 12.838, 6.094], "face": "(010)", "cells_in_the_ending": 1, "outer_planes_before_relaxing": "S, BaZn at 1.2 Å, O₂ at 2.5 Å", "on_the_relaxed_bare_face": "each element's outermost atom lies at a depth of 0.0 Å for S, 1.2 Å for Zn, 1.2 Å for Ba and 2.5 Å for O", "note": "The lattice lengths are the unstrained crystal's, and the bare levels the strained film's.", "hse06_gap_eV": 3.38, "r2scan_rvv10_gap_without_spin_orbit_coupling_eV": 2.62, "spin_orbit_coupling_included": true, "bare_ionisation_energy_eV": 6.38, "bare_electron_affinity_eV": 3.0}, "fit": "5 cells of BaZnOS(010) on 6 of HgI₂(001), with [201] along [120], in 116.3 Å² and 192 atoms; the film is strained by +0.1% and −3.1% in the plane and +1.0% along its normal", "values": {"valence_offset_eV": 0.14, "conduction_offset_eV": 1.75, "work_of_separation_J_per_m2": 0.19, "shortest_distance_across_A": 3.34, "interface_dipole_eV": 0.27, "alignment": "between types I and II, as the two valence edges are nearly level"}, "standard_errors": {}, "definitions": {"valence_offset_eV": "The film's valence edge less the substrate's.", "conduction_offset_eV": "The film's conduction edge less the substrate's.", "work_of_separation_J_per_m2": "The energy to part the interface into two relaxed slabs, with the film still strained.", "shortest_distance_across_A": "The shortest distance between an atom of the substrate and one of the film.", "interface_dipole_eV": "How far joining raises the film's levels against the substrate's, from where a common vacuum level puts them."}, "search": ["the learned potential PET-MAD, with D3's dispersion, relaxed 32 placings, and has a work of separation of 0.24 J/m² for this one", "HgI₂ ends, before relaxing and in one cell of its face, in I, Hg at 1.8 Å", "BaZnOS ends, before relaxing and in one cell of its face, in S, BaZn at 1.2 Å, O₂ at 2.5 Å"], "other_endings": [], "bonding": "shortest distance across 3.34 Å (S–I, the film's atom first); contacts within 1.17 times their covalent radii and 0.7 Å of both atoms' shortest: Ba–I 0.9 per nm² at 4.13 Å", "structure": {"cell_A": [[4.403, 8.805, 0.0], [-8.805, 8.805, 0.0], [0.0, 0.0, 56.0]], "symbols": "I Hg I I Hg I I Hg I I Hg I I Hg I I Hg I I Hg I I Hg I I Hg I I Hg I I Hg I I Hg I I Hg I I Hg I I Hg I I Hg I I Hg I I Hg I I Hg I I Hg I I Hg I I Hg I I Hg I I Hg I S Ba Zn O O Zn Ba S S Ba Zn O O Zn Ba S S Ba Zn O O Zn Ba S S Ba Zn O O Zn Ba S S Ba Zn O O Zn Ba S S Ba Zn O O Zn Ba S S Ba Zn O O Zn Ba S S Ba Zn O O Zn Ba S S Ba Zn O O Zn Ba S S Ba Zn O O Zn Ba S S Ba Zn O O Zn Ba S S Ba Zn O O Zn Ba S S Ba Zn O O Zn Ba S S Ba Zn O O Zn Ba S S Ba Zn O O Zn Ba S", "substrate_atoms": 72, "positions_from_the_learned_potential_A": [[-2.19, 4.4, 6.61], [-4.39, 4.4, 8.38], [-4.39, 6.6, 10.15], [-2.2, 4.4, 12.8], [-2.2, 6.6, 14.57], [-4.4, 6.6, 16.34], [-2.2, 4.4, 19.08], [-4.4, 4.4, 20.85], [-4.4, 6.6, 22.62], [-2.19, 4.39, 25.23], [-2.83, 6.54, 26.91], [-4.98, 6.73, 28.6], [-2.19, 8.8, 6.61], [-4.39, 8.8, 8.38], [-4.39, 11.0, 10.15], [-2.2, 8.81, 12.8], [-2.2, 11.01, 14.57], [-4.4, 11.01, 16.34], [-2.2, 8.81, 19.08], [-4.4, 8.81, 20.85], [-4.4, 11.01, 22.62], [-2.12, 8.85, 25.42], [-1.53, 11.04, 27.13], [-3.89, 10.97, 28.85], [-2.19, 13.21, 6.61], [-4.39, 13.2, 8.38], [-4.39, 15.41, 10.15], [-2.2, 13.21, 12.8], [-6.6, 6.6, 14.57], [-4.4, 15.41, 16.34], [-2.2, 13.21, 19.08], [-4.4, 13.21, 20.85], [-4.4, 15.41, 22.62], [-2.28, 13.13, 25.31], [-2.82, 15.42, 26.87], [-4.87, 15.52, 28.84], [-6.59, 8.8, 6.61], [-8.79, 8.8, 8.38], [0.01, 2.2, 10.15], [-6.6, 8.81, 12.8], [-6.6, 11.01, 14.57], [-0.0, 2.2, 16.34], [-6.6, 8.81, 19.08], [0.0, 0.0, 20.85], [-0.0, 2.2, 22.62], [-6.62, 8.8, 25.14], [-5.93, 10.93, 26.87], [0.62, 2.16, 28.6], [-6.59, 13.21, 6.61], [0.01, 4.4, 8.38], [0.01, 6.6, 10.15], [2.2, 4.4, 12.8], [2.2, 6.6, 14.57], [0.0, 6.6, 16.34], [2.2, 4.4, 19.08], [-0.0, 4.4, 20.85], [0.0, 6.6, 22.62], [-6.49, 13.26, 25.31], [1.59, 6.49, 27.13], [-0.56, 6.24, 28.87], [2.22, 8.8, 6.61], [0.01, 8.8, 8.38], [0.01, 11.0, 10.15], [2.2, 8.81, 12.8], [-2.2, 2.2, 14.57], [-0.0, 11.01, 16.34], [2.2, 8.81, 19.08], [-0.0, 8.81, 20.85], [-0.0, 11.01, 22.62], [2.07, 8.75, 25.42], [-1.52, 2.19, 26.89], [0.59, 11.41, 28.87], [1.34, 6.17, 49.39], [0.03, 8.81, 48.18], [3.1, 7.05, 48.2], [2.43, 8.38, 46.88], [-5.03, 14.51, 46.88], [-1.74, 7.93, 45.56], [1.35, 6.17, 45.53], [0.02, 8.81, 44.36], [3.11, 7.05, 42.92], [1.79, 9.69, 41.77], [1.34, 6.16, 41.7], [0.68, 7.49, 40.4], [2.0, 4.84, 40.4], [0.02, 8.81, 39.1], [-0.42, 5.29, 39.03], [1.78, 9.69, 37.88], [1.36, 6.15, 36.5], [0.02, 8.81, 35.3], [3.11, 7.04, 35.26], [2.44, 8.33, 33.97], [-5.04, 14.56, 33.93], [-1.7, 7.93, 32.68], [1.33, 6.17, 32.59], [0.02, 8.81, 31.5], [-1.3, 11.45, 49.39], [-2.62, 14.09, 48.18], [0.46, 12.33, 48.2], [-4.61, 4.86, 46.88], [1.13, 10.99, 46.88], [-4.38, 13.21, 45.56], [-1.29, 11.45, 45.53], [-2.62, 14.09, 44.36], [0.46, 12.33, 42.92], [-5.26, 6.17, 41.77], [-1.3, 11.45, 41.7], [-1.96, 12.77, 40.4], [-0.64, 10.13, 40.4], [-2.62, 14.09, 39.1], [-3.06, 10.57, 39.03], [-5.26, 6.17, 37.88], [-1.32, 11.46, 36.5], [-2.62, 14.09, 35.26], [0.45, 12.34, 35.3], [-4.6, 4.82, 33.96], [1.09, 11.03, 34.0], [-4.38, 13.21, 32.6], [-1.28, 11.45, 32.58], [-2.59, 14.08, 31.45], [-3.94, 16.73, 49.39], [-0.85, 1.76, 48.18], [-6.58, 8.81, 48.2], [-7.25, 10.15, 46.88], [-5.91, 7.46, 46.88], [1.78, 9.69, 45.56], [-3.93, 16.74, 45.53], [-0.86, 1.76, 44.36], [-6.58, 8.81, 42.92], [0.91, 2.64, 41.77], [-3.94, 16.73, 41.7], [-0.2, 0.44, 40.4], [-3.28, 15.41, 40.4], [-0.86, 1.76, 39.1], [3.11, 7.05, 39.03], [0.9, 2.64, 37.88], [-3.93, 16.73, 36.48], [-0.86, 1.76, 35.27], [-6.58, 8.81, 35.25], [-7.22, 10.11, 33.93], [-5.94, 7.51, 33.93], [1.75, 9.68, 32.68], [-3.95, 16.72, 32.57], [-0.91, 1.77, 31.55], [-2.18, 4.41, 49.39], [-3.5, 7.05, 48.18], [-0.42, 5.28, 48.2], [-1.09, 6.62, 46.88], [0.25, 3.94, 46.88], [-5.26, 6.17, 45.56], [-2.17, 4.41, 45.53], [-3.5, 7.05, 44.36], [-0.42, 5.29, 42.92], [-1.74, 7.93, 41.77], [-2.18, 4.4, 41.7], [-2.84, 5.73, 40.4], [-1.52, 3.08, 40.4], [-3.5, 7.05, 39.1], [0.46, 12.33, 39.03], [-1.74, 7.93, 37.88], [-2.18, 4.41, 36.5], [-3.5, 7.06, 35.27], [-0.4, 5.28, 35.3], [-1.05, 6.59, 34.0], [0.23, 3.99, 33.97], [-5.26, 6.16, 32.64], [-2.18, 4.4, 32.64], [-3.45, 7.04, 31.54], [-4.82, 9.69, 49.39], [-6.14, 12.33, 48.18], [-3.06, 10.57, 48.2], [-3.73, 11.91, 46.88], [-2.39, 9.22, 46.88], [0.9, 2.64, 45.56], [-4.81, 9.69, 45.53], [-6.14, 12.33, 44.36], [-3.06, 10.57, 42.92], [-4.38, 13.21, 41.77], [-4.82, 9.69, 41.7], [-5.48, 11.01, 40.4], [-4.16, 8.37, 40.4], [-6.14, 12.33, 39.1], [-6.58, 8.81, 39.03], [-4.38, 13.21, 37.88], [-4.83, 9.69, 36.48], [-6.14, 12.33, 35.26], [-3.07, 10.58, 35.26], [-3.72, 11.86, 33.92], [-2.41, 9.28, 33.96], [0.9, 2.65, 32.64], [-4.8, 9.7, 32.55], [-6.18, 12.35, 31.45]], "relaxed_positions_A": [[-2.19, 4.4, 6.61], [-4.39, 4.4, 8.38], [-4.39, 6.6, 10.15], [-2.2, 4.4, 12.8], [-2.2, 6.6, 14.57], [-4.4, 6.6, 16.34], [-2.2, 4.4, 19.08], [-4.4, 4.4, 20.85], [-4.4, 6.6, 22.62], [-2.18, 4.38, 25.22], [-2.8, 6.55, 26.91], [-4.95, 6.67, 28.61], [-2.19, 8.8, 6.61], [-4.39, 8.8, 8.38], [-4.39, 11.0, 10.15], [-2.2, 8.81, 12.8], [-2.2, 11.01, 14.57], [-4.4, 11.01, 16.34], [-2.2, 8.81, 19.08], [-4.4, 8.81, 20.85], [-4.4, 11.01, 22.62], [-2.11, 8.84, 25.38], [-1.59, 11.04, 27.11], [-3.92, 11.01, 28.8], [-2.19, 13.21, 6.61], [-4.39, 13.2, 8.38], [-4.39, 15.41, 10.15], [-2.2, 13.21, 12.8], [-6.6, 6.6, 14.57], [-4.4, 15.41, 16.34], [-2.2, 13.21, 19.08], [-4.4, 13.21, 20.85], [-4.4, 15.41, 22.62], [-2.26, 13.13, 25.27], [-2.77, 15.39, 26.87], [-4.86, 15.48, 28.8], [-6.59, 8.8, 6.61], [-8.79, 8.8, 8.38], [0.01, 2.2, 10.15], [-6.6, 8.81, 12.8], [-6.6, 11.01, 14.57], [0.0, 2.2, 16.34], [-6.6, 8.81, 19.08], [0.0, 0.0, 20.85], [0.0, 2.2, 22.62], [-6.62, 8.8, 25.16], [-5.99, 10.96, 26.87], [0.59, 2.21, 28.61], [-6.59, 13.21, 6.61], [0.01, 4.4, 8.38], [0.01, 6.6, 10.15], [2.2, 4.4, 12.8], [2.2, 6.6, 14.57], [0.0, 6.6, 16.34], [2.2, 4.4, 19.08], [0.0, 4.4, 20.85], [0.0, 6.6, 22.62], [-6.49, 13.26, 25.27], [1.62, 6.5, 27.11], [-0.54, 6.31, 28.82], [2.22, 8.8, 6.61], [0.01, 8.8, 8.38], [0.01, 11.0, 10.15], [2.2, 8.81, 12.8], [-2.2, 2.2, 14.57], [0.0, 11.01, 16.34], [2.2, 8.81, 19.08], [0.0, 8.81, 20.85], [0.0, 11.01, 22.62], [2.08, 8.75, 25.38], [-1.57, 2.17, 26.91], [0.57, 11.35, 28.81], [1.34, 6.17, 49.44], [0.02, 8.81, 48.23], [3.1, 7.05, 48.25], [2.43, 8.39, 46.93], [-5.03, 14.51, 46.93], [-1.74, 7.93, 45.61], [1.35, 6.17, 45.58], [0.02, 8.81, 44.41], [3.1, 7.05, 42.97], [1.78, 9.69, 41.82], [1.34, 6.17, 41.75], [0.68, 7.49, 40.45], [2.0, 4.84, 40.45], [0.02, 8.81, 39.15], [-0.42, 5.29, 39.08], [1.78, 9.69, 37.93], [1.36, 6.16, 36.52], [0.02, 8.81, 35.36], [3.11, 7.04, 35.29], [2.45, 8.33, 33.99], [-5.04, 14.56, 33.95], [-1.7, 7.94, 32.71], [1.33, 6.17, 32.65], [0.02, 8.81, 31.52], [-1.3, 11.45, 49.44], [-2.62, 14.09, 48.23], [0.46, 12.33, 48.25], [-4.61, 4.86, 46.93], [1.13, 10.99, 46.93], [-4.38, 13.21, 45.61], [-1.29, 11.45, 45.58], [-2.62, 14.09, 44.41], [0.46, 12.33, 42.97], [-5.26, 6.17, 41.82], [-1.3, 11.45, 41.75], [-1.96, 12.77, 40.45], [-0.64, 10.13, 40.45], [-2.62, 14.09, 39.15], [-3.06, 10.57, 39.08], [-5.26, 6.17, 37.93], [-1.32, 11.46, 36.52], [-2.62, 14.09, 35.31], [0.45, 12.33, 35.33], [-4.6, 4.82, 33.99], [1.09, 11.03, 34.02], [-4.38, 13.21, 32.63], [-1.29, 11.44, 32.65], [-2.59, 14.08, 31.46], [-3.94, 16.73, 49.44], [-0.86, 1.76, 48.23], [-6.58, 8.81, 48.25], [-7.25, 10.15, 46.93], [-5.92, 7.46, 46.93], [1.78, 9.69, 45.61], [-3.94, 16.74, 45.58], [-0.86, 1.76, 44.41], [-6.58, 8.81, 42.97], [0.9, 2.64, 41.82], [-3.94, 16.73, 41.75], [-0.2, 0.44, 40.45], [-3.28, 15.41, 40.45], [-0.86, 1.76, 39.15], [3.1, 7.05, 39.08], [0.9, 2.64, 37.93], [-3.93, 16.73, 36.5], [-0.86, 1.76, 35.32], [-6.58, 8.81, 35.28], [-7.22, 10.1, 33.95], [-5.94, 7.51, 33.95], [1.75, 9.68, 32.71], [-3.95, 16.73, 32.63], [-0.91, 1.78, 31.56], [-2.18, 4.41, 49.44], [-3.5, 7.05, 48.23], [-0.42, 5.29, 48.25], [-1.09, 6.62, 46.93], [0.25, 3.94, 46.93], [-5.26, 6.17, 45.61], [-2.18, 4.41, 45.58], [-3.5, 7.05, 44.41], [-0.42, 5.29, 42.97], [-1.74, 7.93, 41.82], [-2.18, 4.4, 41.75], [-2.84, 5.73, 40.45], [-1.52, 3.08, 40.45], [-3.5, 7.05, 39.15], [0.46, 12.33, 39.08], [-1.74, 7.93, 37.93], [-2.18, 4.41, 36.51], [-3.5, 7.05, 35.32], [-0.4, 5.28, 35.33], [-1.05, 6.59, 34.02], [0.24, 3.99, 33.99], [-5.26, 6.16, 32.67], [-2.18, 4.41, 32.71], [-3.44, 7.03, 31.56], [-4.82, 9.69, 49.44], [-6.14, 12.33, 48.23], [-3.06, 10.57, 48.25], [-3.73, 11.91, 46.93], [-2.39, 9.23, 46.93], [0.9, 2.65, 45.61], [-4.82, 9.69, 45.58], [-6.14, 12.33, 44.41], [-3.06, 10.57, 42.97], [-4.38, 13.21, 41.82], [-4.82, 9.69, 41.75], [-5.48, 11.01, 40.45], [-4.16, 8.37, 40.45], [-6.14, 12.33, 39.15], [-6.58, 8.81, 39.08], [-4.38, 13.21, 37.93], [-4.83, 9.69, 36.5], [-6.14, 12.33, 35.31], [-3.07, 10.58, 35.29], [-3.72, 11.86, 33.95], [-2.41, 9.28, 33.99], [0.9, 2.66, 32.67], [-4.81, 9.7, 32.63], [-6.17, 12.35, 31.46]], "largest_force_eV_per_A": 0.024}, "run_times": ["structure search with the learned potential PET-MAD and D3 (192 atoms): 312 s on 16 vCPUs (AMD EPYC).", "r²SCAN+rVV10 potentials and edges of a bulk crystal in our DFT code, 2 runs (6 to 8 atoms): 5 to 7 s each on 16 vCPUs (AMD EPYC, Intel Xeon).", "HSE06 band edges of a bulk crystal in our DFT code, 2 runs (6 to 8 atoms): 10 to 13 s each on 16 vCPUs (AMD EPYC).", "r²SCAN+rVV10 relaxation of a slab in our DFT code, 3 runs (72 to 192 atoms): 76 to 1,283 s each on 16 vCPUs (Intel Xeon).", "r²SCAN+rVV10 single point of a slab in our DFT code, 3 runs (72 to 192 atoms): 90 to 424 s each on 16 vCPUs (Intel Xeon)."]}